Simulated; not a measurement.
{"property": "ideal shear strength", "host": "Mo3Si", "host_structure": "Cr3Si-type", "load": "shear on (0 0 1) along [0 1 0]", "series": ["Ideal strengths of Cr3Si-type Mo3Si", "The ideal strength of Cr3Si-type crystals in shear on (0 0 1) along [0 1 0]"], "definition": "The crystal's (0 0 1) planes, whose normal is z, are sheared evenly towards [0 1 0], which is x, with its atoms and the other five stresses relaxed. The ideal strength is the first peak of the true stress against the engineering strain, along a path that keeps the cell's periodicity and the symmetry that the load leaves. It is an upper bound for a crystal with no defects, and real ones usually fail far below it.", "method": "r²SCAN, PBEsol and RPBE each relaxed the crystal and followed its own path, in VASP 6.6.1 (a patched build), in a cell of 8 atoms with 686 k-points and Methfessel–Paxton smearing of 0.2 eV. All values are from plane waves to 600 eV and the PAW datasets Mo_sv_GW and Si. Stresses were corrected for the basis's Pulay stress. An optimiser of ours relaxed whatever the load's symmetry leaves free, until what was left should change the stress by about 1% or 0.02 GPa, though a point, even the peak, can be some 6% high where the crystal is about to give way. The highest point was then nudged, within that symmetry, and relaxed again more tightly. A fall of under 2% or 0.12 GPa isn't counted as a peak. The peak is the highest calculated point, so its strain can be off by half a step, and its stress can be about 2% low. The runs had no spin, and at the highest stress a start from parallel moments found no lower state. r²SCAN's path was tested near its highest stress, and further back if it was unstable there. The test took the phonons by finite displacements (Phonopy), at the 2 wavevectors of a supercell of 16 atoms with 192 k-points, and long waves in every direction from the elastic constants under that stress. It misses instabilities at other wavevectors, and any that has healed by that strain. Wavevectors are in the conventional cell's reciprocal vectors. A long wave's stiffness isn't given where a phonon at Γ is imaginary. There is no spin–orbit coupling, zero-point motion or temperature.", "known_errors": "On the cases calculated so far, the main method missed its check against published measurements, most of them taken from abstracts or at second hand: a crystal's lowest limit in shear differed from the stress at an indenter's first pop-in by 38% (1.9 GPa) at the median of 22 crystals, and was the higher in 12, and the order was right in 83% of the pairs whose measurements differ by over 30%. In a sample of cases, a finer k-mesh with less smearing moved most peaks by under 1%, but several metals' by up to 7%. Where a curve pauses, the mesh can also decide whether that pause counts as the first peak, and so change the value severalfold. Single points in a second code, our DFT code, on the same structures gave most peak stresses within 2%, and all over 1 GPa within 6%. A metal's first slope is less certain than its peak. ", "peak_stress_GPa": {"r2SCAN": 24.1, "PBEsol": 24.3, "RPBE": 21.5}, "agreement": "The methods span 2.8 GPa, or 12% of their mean size.", "strain_at_the_peak_percent": {"r2SCAN": 35.0, "PBEsol": 35.0, "RPBE": 35.0}, "how_the_path_ends": {"r2SCAN, PBEsol and RPBE": "The stress passes through a smooth peak."}, "earlier_instability": "In r²SCAN the path becomes unstable at about 28.5% strain and 23.1 GPa, which is 96% of its highest stress, by a soft phonon at Γ. Beyond that the crystal would leave this path. It may fail there, or turn into a less symmetric form that carries more, which wasn't followed.", "peak_stress_over_modulus_under_this_load_r2SCAN": 0.202, "unstrained_crystal": {"space_group": "Pm-3n (223)", "conventional_cell_to_which_the_indices_refer": {"r2SCAN": {"a_ang": 4.885}, "PBEsol": {"a_ang": 4.863}, "RPBE": {"a_ang": 4.927}}, "modulus_under_this_load_from_the_elastic_constants_r2SCAN_GPa": 119, "the_same_from_a_parabola_through_the_path's_first_three_points_r2SCAN_GPa": 120, "structure_r2SCAN": {"cell_ang": [[0.0, -4.885, 0.0], [4.885, 0.0, 0.0], [0.0, 0.0, 4.885]], "atoms_ang": ["Mo 0.000 -1.221 2.442", "Mo 0.000 -3.664 2.442", "Mo 1.221 -2.442 0.000", "Mo 3.664 -2.442 0.000", "Mo 2.442 0.000 1.221", "Mo 2.442 0.000 3.664", "Si 0.000 0.000 0.000", "Si 2.442 -2.442 2.442"]}}, "path_r2SCAN": {"columns": ["strain_percent", "stress_GPa", "energy_meV_per_atom", "volume_change_percent", "strain_along_z_percent", "the_Mo–Si_bond_that_stretches_most_ang"], "rows": ["0.0 | 0.0 | 0.0 | 0.0 | 0.0 | 2.731", "1.4 | 1.67 | 1.1 | 0.0 | 0.0 | 2.747", "3.5 | 4.17 | 6.6 | 0.0 | 0.0 | 2.774", "7.0 | 8.28 | 26.4 | 0.2 | 0.2 | 2.823", "10.5 | 12.2 | 59.0 | 0.4 | 0.4 | 2.874", "14.0 | 15.7 | 103.2 | 0.8 | 0.8 | 2.932", "17.5 | 18.5 | 157.2 | 1.2 | 1.2 | 2.996", "21.0 | 20.6 | 218.6 | 1.8 | 1.9 | 3.068", "24.5 | 21.9 | 285.2 | 2.4 | 2.6 | 3.144", "28.0 | 23.0 | 355.7 | 3.2 | 3.6 | 3.22", "31.5 | 23.8 | 429.0 | 4.0 | 4.6 | 3.299", "35.0 | 24.1 | 502.6 | 5.0 | 5.6 | 3.372", "38.5 | 23.8 | 575.4 | 6.1 | 6.7 | 3.438", "42.0 | 22.8 | 643.1 | 7.5 | 7.9 | 3.484"]}, "tests_of_stability_r2SCAN": {"columns": ["strain_percent", "lowest_phonon", "stiffness_of_the_softest_long_wave_GPa"], "rows": ["21.0 | 2.64 THz at Γ | 51.4", "28.0 | 0.59 THz at Γ | 29.4", "31.5 | 1.42i THz at Γ | –"]}, "path_PBEsol_strain_percent_and_stress_GPa": "0.0 0.0; 1.4 1.63; 3.5 4.07; 7.0 8.13; 10.5 12.0; 14.0 15.5; 17.5 18.3; 21.0 20.3; 24.5 21.8; 28.0 23.0; 31.5 23.9; 35.0 24.3; 38.5 24.3; 42.0 23.7", "path_RPBE_strain_percent_and_stress_GPa": "0.0 0.0; 1.4 1.49; 3.5 3.74; 7.0 7.42; 10.5 10.9; 14.0 14.0; 17.5 16.5; 21.0 18.3; 24.5 19.6; 28.0 20.6; 31.5 21.3; 35.0 21.5; 38.5 21.3; 42.0 20.5", "at_the_highest_stress_r2SCAN": {"space_group": "P2/m (10)", "stresses_xx_yy_zz_yz_xz_xy_GPa_tension_positive": [-0.03, -0.01, -0.01, 0.0, 24.1, 0.0], "bonds_in_the_cell_with_their_lengths_unstrained_and_here_ang": ["2 Mo–Si: 2.73 to 3.37", "2 Mo–Si: 2.73 to 3.21", "1 Mo–Mo: 2.44 to 2.75", "1 Mo–Mo: 2.44 to 2.69", "4 Mo–Si: 2.73 to 2.98", "1 Mo–Mo: 2.44 to 2.50", "1 Mo–Mo: 2.44 to 2.47", "4 more sets", "1 Mo–Mo: 2.44 to 2.35", "2 Mo–Si: 2.73 to 2.54", "2 Mo–Si: 2.73 to 2.41"], "new_neighbours_ang": ["4 Mo–Mo: 2.73", "4 Mo–Mo: 2.80"], "structure": {"cell_ang": [[0.0, -4.775, 0.0], [4.968, 0.0, 0.0], [1.71, 0.0, 5.16]], "atoms_ang": ["Mo 0.855 -1.210 2.580", "Mo 0.855 -3.564 2.580", "Mo 1.249 -2.387 -0.066", "Mo 3.719 -2.387 0.066", "Mo 2.938 0.000 1.297", "Mo 3.740 0.000 3.863", "Si 0.000 0.000 0.000", "Si 3.339 -2.387 2.580"]}}, "run_times": ["r²SCAN relaxation of the crystal, in VASP (8 atoms): 330 s on 32 vCPUs (AMD EPYC).", "r²SCAN relaxations along the path, in VASP, 3 runs (8 atoms): 634 to 1,316 s each on 32 vCPUs (AMD EPYC, Intel Xeon).", "r²SCAN single point at the peak, and a trial of moments, in VASP (8 atoms): 542 s on 32 vCPUs (AMD EPYC).", "r²SCAN phonons and stiffness of the unstrained crystal, in VASP (32 atoms): 2,490 s on 32 vCPUs (AMD EPYC).", "r²SCAN phonons and stiffness of the strained crystal, in VASP, 3 runs (16 atoms): 5,659 to 9,292 s each on 32 vCPUs (AMD EPYC).", "PBEsol relaxation of the crystal, in VASP (8 atoms): 71 s on 32 vCPUs (AMD EPYC).", "PBEsol relaxations along the path, in VASP, 2 runs (8 atoms): 338 to 1,256 s each on 32 vCPUs (AMD EPYC).", "RPBE relaxation of the crystal, in VASP (8 atoms): 46 s on 32 vCPUs (AMD EPYC).", "RPBE relaxations along the path, in VASP, 2 runs (8 atoms): 421 to 1,415 s each on 32 vCPUs (AMD EPYC)."]}